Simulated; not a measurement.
{"material": "Pm-3m HfIr₃(110) on I-4 ZnIn₂Se₄(100)", "family": "metals on semiconductors and insulators", "design": {"substrate": "ZnIn2Se4", "film": "HfIr3", "fit": 1}, "method": "One abrupt interface between two stoichiometric slabs in vacuum, at 0 K, with the film strained to the substrate. Indices are on the axes of each space group's standard setting. Each crystal was relaxed beforehand in r²SCAN+rVV10 in VASP. The learned potential PET-MAD ranked its faces and endings, and with D3 chose the arrangement, and but for magnetic metals and some other magnets set the film's thinning and inner displacements and each slab's far face, which DFT holds as they are. r²SCAN+rVV10 in our DFT code (PAW, 480 eV, dipole correction) relaxed up to 6 Å on each side of the interface, and the same atoms of each slab alone, for up to three pairs of endings. The values are those of the pair with the highest work of separation less the cost of its two cuts, which is the potential's less what the bare slabs gain in DFT. Band edges are those of the unstrained bulk crystals in HSE06, plus any spin–orbit shift from r²SCAN in VASP, lined up by the atoms' potentials in each slab's middle, and followed to the interface along any field there.", "check_against_measurements": {"summary": "The barriers were compared with published measurements on 249 pairs, whatever face was measured and with a pair's two barriers related by its measured gap, and were 0.45 eV off for electrons and 0.53 for holes (root mean square), with the largest misses on wide gaps. Their differences between two substrates under one metal beat predicting none, though for electrons only narrowly without the gaps of over 5 eV, but those between two metals on one substrate didn't: they were 0.44 eV off against 0.38, though 70% of those measured at 0.2 eV or more had the right sign. The works were compared with those of 62 pairs, mostly from liquid drops on ceramics or glass and then raised by 28% (the median by which the solid metals' calculated surface energies exceed their liquids' measured surface tensions), and were 0.76 J/m² too high on average, most of all on nitrides, SiC and diamond, and their differences were worse than predicting none (1.04 against 0.54 J/m²). The dipole is unchecked. Where two metals' barriers were calculated to differ by 0.65 eV or more, the measured difference was typically a third of that, so a ranking of metals is the calculation's, and may not hold in real contacts. The 25 electron barriers that were calculated at 0.6 eV or less, with 1.5 eV or more for holes, were 0.5 eV too low on average. About a fifth of the library was added after this comparison: most of its magnets, ordered alloys and semimetals, every crystal of over 24 atoms, and those with Pr, Nd or a noble gas. Eleven electron barriers with those metals, seven of them Cr's, were then 0.77 eV off, or 0.43 without Cr on BN, which was 2.2 eV too low. Three more were stopped unfinished.", "properties": {"electron barrier": {"bar": "missed, with an error in a change of substrate of 0.63 eV, against a bar of 0.40 and 1.31 for predicting no change", "least_change_taken_as_resolved": "0.65 eV"}, "hole barrier": {"bar": "missed, with an error in a change of substrate of 0.80 eV, against a bar of 0.40 and 1.71 for predicting no change", "least_change_taken_as_resolved": "0.8 eV"}}, "failed": {"a barrier's change between two metals on one substrate": "an error of 0.44 eV, against a bar of 0.40 and 0.38 for predicting no change", "work of separation": "an error in a change of 1.04 J/m², against a bar of 0.45 and 0.54 for predicting no change"}}, "known_limit": "Against measurements of liquid metals on crystals with a gap, this method's works of separation did worse than predicting no change. They are those of ideal, clean faces, and can be many times the measured ones, above all on diamond, SiC and nitrides. Our DFT code often warns that a k-mesh, which is shifted off Γ, lacks the crystal's symmetry. For 107 bulk crystals with that warning, the HSE06 gaps were within 0.1 eV of VASP's. Its effect on the slabs is untested.", "warnings": ["Nothing tests how far the two crystals would react in time, or whether this interface could be grown. Other faces, endings or oxygen contents can give very different values."], "caution": "Some of these results are doubtful; see the notes after them.", "substrate": {"formula": "ZnIn2Se4", "space_group": "I-4", "lattice_lengths_A": [5.704, 5.704, 11.548], "face": "(100)", "cells_in_the_ending": 1, "outer_planes_before_relaxing": "Se₂, ZnIn₂ at 1.6 Å, Se₃ at 3.0 Å (the cut goes through a plane of Se₃, and leaves it partly filled, with Se₂)", "on_the_relaxed_bare_face": "each element's outermost atom lies at a depth of 0.0 Å for Se, 1.3 Å for In and 2.0 Å for Zn", "hse06_gap_eV": 1.82, "r2scan_rvv10_gap_without_spin_orbit_coupling_eV": 1.47, "spin_orbit_coupling_included": true, "bare_ionisation_energy_eV": 6.76, "bare_electron_affinity_eV": 4.95}, "film": {"formula": "HfIr3", "space_group": "Pm-3m", "lattice_lengths_A": [3.926, 3.926, 3.926], "face": "(110)", "cells_in_the_ending": 1, "outer_planes_before_relaxing": "Ir₂, HfIr at 1.4 Å, Ir₂ at 2.8 Å", "on_the_relaxed_bare_face": "each element's outermost atom lies at a depth of 0.0 Å for Ir and 1.3 Å for Hf", "note": "The lattice lengths are the unstrained crystal's, and the bare levels the strained film's.", "bare_work_function_eV": 4.71}, "fit": "3 cells of HfIr₃(110) on 1 of ZnIn₂Se₄(100), with [1-10] along [010], in 65.9 Å² and 116 atoms; the film is strained by +2.7% and −2.0% in the plane and +0.4% along its normal", "values": {"electron_barrier_eV": 0.13, "hole_barrier_eV": 1.68, "work_of_separation_J_per_m2": 2.41, "shortest_distance_across_A": 2.45, "interface_dipole_eV": -0.37}, "standard_errors": {"electron_barrier_eV": 0.2, "hole_barrier_eV": 0.2, "interface_dipole_eV": 0.2}, "definitions": {"electron_barrier_eV": "The substrate's conduction edge less the Fermi level.", "hole_barrier_eV": "The Fermi level less the substrate's valence edge.", "work_of_separation_J_per_m2": "The energy to part the interface into two relaxed slabs, with the film still strained.", "shortest_distance_across_A": "The shortest distance between an atom of the substrate and one of the film.", "interface_dipole_eV": "How far joining raises the film's levels against the substrate's, from where a common vacuum level puts them.", "standard_errors": "Rough allowances for tied endings, a field in a slab, charge in r²SCAN's bands or a semimetal's gap on the k-mesh. They aren't statistical, and leave out the method's own error."}, "search": ["the learned potential PET-MAD, with D3's dispersion, relaxed 32 placings of 2 pairs of endings, and has a work of separation of 2.38 J/m² for this one", "ZnIn₂Se₄ ends, before relaxing and in one cell of its face, in Se₂, ZnIn₂ at 1.6 Å, Se₃ at 3.0 Å (the cut goes through a plane of Se₃, and leaves it partly filled, with Se₂)", "HfIr₃ ends, before relaxing and in one cell of its face, in Ir₂, HfIr at 1.4 Å, Ir₂ at 2.8 Å"], "other_endings": ["in the same DFT with HfIr₃ ending in HfIr, Ir₂ at 1.4 Å, HfIr at 2.8 Å, which ranks 0.70 J/m² behind: electron barrier 0.54 eV, hole barrier 1.27 eV, dipole −1.40 eV and work of separation 1.72 J/m², with a bare work function of 4.09 eV for HfIr₃ and Ir–Se nearest across (its joined cell's furthest atom, of In, moved 1.30 Å; less sure, for a rearranged joined cell)"], "bonding": "shortest distance across 2.45 Å (Ir–Se, the film's atom first); contacts within 1.17 times their covalent radii and 0.7 Å of both atoms' shortest: Ir–Se 12.1 per nm² at 2.45–2.82 Å, Hf–Se 3.0 per nm² at 2.63–2.78 Å, Ir–In 9.1 per nm² at 2.70–2.94 Å, Ir–Zn 1.5 per nm² at 2.70 Å, Hf–In 1.5 per nm² at 2.90 Å", "structure": {"cell_A": [[5.704, 0.0, 0.0], [0.0, 11.548, 0.0], [0.0, 0.0, 50.4]], "symbols": "Se Se Zn In In Se Se Se Se Zn In In Se Se Se Se Zn In In Se Se Se Se Zn In In Se Se Se Se Zn In In Se Se Se Se Zn In In Se Se Se Se Zn In In Se Se Se Se Zn In In Se Se Hf Ir Ir Ir Hf Ir Ir Ir Hf Ir Ir Ir Hf Ir Ir Ir Hf Ir Ir Ir Hf Ir Ir Ir Hf Ir Ir Ir Hf Ir Ir Ir Hf Ir Ir Ir Hf Ir Ir Ir Hf Ir Ir Ir Hf Ir Ir Ir Hf Ir Ir Ir Hf Ir Ir Ir Hf Ir Ir Ir", "substrate_atoms": 56, "positions_from_the_learned_potential_A": [[4.33, 10.2, 6.93], [1.54, 7.04, 6.98], [2.51, 6.18, 8.89], [3.22, 11.06, 8.98], [0.02, 8.53, 8.3], [1.35, 4.26, 9.86], [4.47, 1.53, 9.98], [4.18, 7.36, 10.13], [1.33, 9.95, 10.23], [0.01, 0.02, 11.51], [5.69, 5.77, 11.5], [2.84, 2.9, 11.5], [4.2, 10.03, 12.73], [1.62, 7.29, 12.85], [1.23, 1.52, 13.0], [4.35, 4.26, 13.12], [2.85, 5.77, 14.35], [2.85, 0.0, 14.35], [5.7, 8.66, 14.35], [1.35, 4.26, 15.58], [4.48, 1.52, 15.7], [4.08, 7.29, 15.85], [1.5, 10.03, 15.98], [5.7, 0.0, 17.2], [5.7, 5.77, 17.2], [2.85, 2.89, 17.2], [4.2, 10.03, 18.43], [1.62, 7.29, 18.55], [1.23, 1.52, 18.71], [4.35, 4.26, 18.83], [2.85, 5.77, 20.06], [2.85, 0.0, 20.06], [5.7, 8.66, 20.06], [1.35, 4.26, 21.28], [4.48, 1.52, 21.41], [4.08, 7.29, 21.56], [1.5, 10.03, 21.68], [5.7, 0.0, 22.91], [5.7, 5.77, 22.91], [2.85, 2.89, 22.91], [4.2, 10.03, 24.14], [1.62, 7.29, 24.26], [1.21, 1.54, 24.41], [4.4, 4.24, 24.58], [3.17, 6.02, 25.55], [2.85, 11.55, 25.71], [0.06, 8.76, 25.8], [2.07, 4.88, 28.98], [4.2, 1.71, 27.04], [4.04, 7.45, 27.23], [1.5, 10.16, 27.44], [0.11, 0.44, 28.37], [5.13, 6.86, 29.55], [2.27, 2.15, 28.94], [4.47, 10.49, 29.82], [4.96, 3.14, 29.87], [4.86, 3.03, 43.47], [2.01, 3.02, 43.45], [0.58, 4.95, 42.24], [3.43, 4.95, 42.23], [2.0, 3.03, 40.77], [4.86, 3.03, 40.83], [3.44, 4.95, 39.41], [0.57, 4.95, 39.41], [4.86, 3.03, 38.01], [2.01, 3.03, 38.01], [0.58, 4.95, 36.62], [3.43, 4.95, 36.62], [2.0, 3.04, 35.21], [4.86, 3.03, 35.25], [3.43, 4.95, 33.83], [0.57, 4.95, 33.83], [4.86, 3.03, 32.54], [2.04, 2.98, 32.41], [0.68, 4.92, 31.07], [3.41, 4.95, 31.06], [4.86, 6.88, 43.47], [2.01, 6.87, 43.45], [0.58, 8.8, 42.24], [3.43, 8.8, 42.23], [2.0, 6.88, 40.77], [4.86, 6.88, 40.83], [3.44, 8.8, 39.41], [0.57, 8.8, 39.41], [4.86, 6.88, 38.01], [2.01, 6.88, 38.01], [0.58, 8.8, 36.62], [3.43, 8.8, 36.62], [2.0, 6.87, 35.2], [4.86, 6.87, 35.23], [3.43, 8.81, 33.85], [0.58, 8.8, 33.84], [4.84, 6.87, 32.49], [1.98, 6.87, 32.34], [0.56, 8.83, 31.09], [3.28, 8.8, 31.17], [4.86, 10.73, 43.47], [2.01, 10.72, 43.45], [0.58, 1.1, 42.24], [3.43, 1.1, 42.23], [2.0, 10.73, 40.77], [4.86, 10.73, 40.83], [3.44, 1.1, 39.41], [0.57, 1.1, 39.41], [4.86, 10.73, 38.01], [2.01, 10.73, 38.01], [0.58, 1.1, 36.62], [3.43, 1.1, 36.62], [2.0, 10.73, 35.21], [4.86, 10.72, 35.24], [3.44, 1.1, 33.86], [0.59, 1.11, 33.83], [4.9, 10.73, 32.51], [2.01, 10.78, 32.38], [0.68, 1.16, 31.0], [3.48, 1.06, 31.13]], "relaxed_positions_A": [[4.33, 10.2, 6.93], [1.54, 7.04, 6.98], [2.51, 6.18, 8.89], [3.22, 11.06, 8.98], [0.02, 8.53, 8.3], [1.35, 4.26, 9.86], [4.47, 1.53, 9.98], [4.18, 7.36, 10.13], [1.33, 9.95, 10.23], [0.01, 0.02, 11.51], [5.69, 5.77, 11.5], [2.84, 2.9, 11.5], [4.2, 10.03, 12.73], [1.62, 7.29, 12.85], [1.23, 1.52, 13.0], [4.35, 4.26, 13.12], [2.85, 5.77, 14.35], [2.85, 0.0, 14.35], [5.7, 8.66, 14.35], [1.35, 4.26, 15.58], [4.48, 1.52, 15.7], [4.08, 7.29, 15.85], [1.5, 10.03, 15.98], [5.7, 0.0, 17.2], [5.7, 5.77, 17.2], [2.85, 2.89, 17.2], [4.2, 10.03, 18.43], [1.62, 7.29, 18.55], [1.23, 1.52, 18.71], [4.35, 4.26, 18.83], [2.85, 5.77, 20.06], [2.85, 0.0, 20.06], [5.7, 8.66, 20.06], [1.35, 4.26, 21.28], [4.48, 1.52, 21.41], [4.08, 7.29, 21.56], [1.5, 10.03, 21.68], [5.7, 0.0, 22.91], [5.7, 5.77, 22.91], [2.85, 2.89, 22.91], [4.2, 10.03, 24.14], [1.62, 7.29, 24.26], [1.22, 1.52, 24.4], [4.4, 4.23, 24.57], [3.16, 6.0, 25.58], [2.88, 11.55, 25.75], [0.06, 8.77, 25.81], [2.06, 4.9, 28.91], [4.25, 1.72, 27.03], [4.03, 7.48, 27.22], [1.48, 10.14, 27.46], [0.11, 0.4, 28.47], [4.97, 6.85, 29.59], [2.28, 2.18, 28.93], [4.12, 10.68, 29.75], [4.95, 3.14, 29.9], [4.89, 3.03, 43.46], [2.04, 3.03, 43.45], [0.62, 4.96, 42.23], [3.47, 4.95, 42.23], [2.04, 3.03, 40.76], [4.89, 3.03, 40.82], [3.48, 4.96, 39.4], [0.6, 4.96, 39.4], [4.89, 3.03, 38.0], [2.04, 3.03, 38.0], [0.61, 4.96, 36.61], [3.47, 4.96, 36.61], [2.04, 3.04, 35.2], [4.89, 3.03, 35.24], [3.45, 4.96, 33.82], [0.6, 4.96, 33.84], [4.89, 3.05, 32.53], [2.05, 3.03, 32.43], [0.72, 4.95, 31.05], [3.42, 4.96, 31.04], [4.89, 6.88, 43.46], [2.04, 6.88, 43.45], [0.62, 8.8, 42.23], [3.47, 8.8, 42.23], [2.04, 6.88, 40.76], [4.89, 6.88, 40.82], [3.48, 8.81, 39.4], [0.6, 8.81, 39.4], [4.89, 6.88, 38.0], [2.04, 6.88, 38.0], [0.61, 8.81, 36.61], [3.47, 8.81, 36.61], [2.04, 6.88, 35.21], [4.89, 6.88, 35.22], [3.48, 8.81, 33.84], [0.61, 8.81, 33.83], [4.89, 6.87, 32.49], [2.05, 6.89, 32.41], [0.68, 8.76, 31.09], [3.38, 8.78, 31.12], [4.89, 10.73, 43.46], [2.04, 10.73, 43.45], [0.62, 1.11, 42.23], [3.47, 1.11, 42.23], [2.04, 10.73, 40.76], [4.89, 10.73, 40.82], [3.48, 1.11, 39.4], [0.6, 1.11, 39.4], [4.89, 10.73, 38.0], [2.04, 10.73, 38.0], [0.61, 1.11, 36.61], [3.47, 1.11, 36.61], [2.03, 10.73, 35.21], [4.89, 10.73, 35.2], [3.48, 1.1, 33.85], [0.61, 1.1, 33.81], [4.92, 10.71, 32.42], [2.02, 10.76, 32.39], [0.66, 1.19, 31.0], [3.42, 1.11, 31.13]], "largest_force_eV_per_A": 0.069}, "notes_on_the_results": {"warnings": ["ZnIn₂Se₄'s bare levels, and so the dipole, are those of its partly filled plane, and may be far from a real surface's. So may the line-up, where the crystals hardly bond.", "The Fermi level has reached r²SCAN's own conduction band, whose carriers hold it back, so the barriers are less sure. The edges are read just behind the relaxed atoms.", "The joined cell has rearranged, moving an atom of Se in ZnIn₂Se₄ by 3.7 Å, and another search could end elsewhere.", "The crystals have begun to react or mix, and the values include that. These atoms have lost at least half of their shortest bonds to their own crystal, and are bonded to the other: 2 Se of ZnIn₂Se₄ (from In to Ir) and 1 In of ZnIn₂Se₄ (from Se to Ir)."]}, "run_times": ["structure search with the learned potential PET-MAD and D3 (116 atoms): 378 s on 16 vCPUs (AMD EPYC).", "r²SCAN+rVV10 potentials and edges of a bulk crystal in our DFT code (7 atoms): 6 s on 16 vCPUs (AMD EPYC).", "HSE06 band edges of a bulk crystal in our DFT code (7 atoms): 12 s on 16 vCPUs (AMD EPYC).", "r²SCAN+rVV10 relaxation of a slab in our DFT code, 5 runs (56 to 116 atoms): 69 to 755 s each on 16 vCPUs (AMD EPYC, Intel Xeon).", "r²SCAN+rVV10 single point of a slab in our DFT code, 2 runs (116 atoms): 350 to 519 s each on 60 vCPUs (Intel Xeon).", "r²SCAN+rVV10 single point of a slab in our DFT code, 3 runs (56 to 60 atoms): 112 to 185 s each on 16 vCPUs (AMD EPYC, Intel Xeon)."]}